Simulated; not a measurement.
{"material": "P6₃/mmc AuSn(10-10) on P6₃/mmc InSe(0001)", "family": "metals on semiconductors and insulators", "design": {"substrate": "InSe", "film": "AuSn", "fit": 1}, "method": "One abrupt interface between two stoichiometric slabs in vacuum, at 0 K, with the film strained to the substrate. Indices are on the axes of each space group's standard setting. Each crystal was relaxed beforehand in r²SCAN+rVV10 in VASP. The learned potential PET-MAD ranked its faces and endings, and with D3 chose the arrangement, and but for magnetic metals and some other magnets set the film's thinning and inner displacements and each slab's far face, which DFT holds as they are. r²SCAN+rVV10 in our DFT code (PAW, 480 eV, dipole correction) relaxed up to 6 Å on each side of the interface, and the same atoms of each slab alone, for up to three pairs of endings. The values are those of the pair with the highest work of separation less the cost of its two cuts, which is the potential's less what the bare slabs gain in DFT. Band edges are those of the unstrained bulk crystals in HSE06, plus any spin–orbit shift from r²SCAN in VASP, lined up by the atoms' potentials in each slab's middle, and followed to the interface along any field there.", "check_against_measurements": {"summary": "The barriers were compared with published measurements on 249 pairs, whatever face was measured and with a pair's two barriers related by its measured gap, and were 0.45 eV off for electrons and 0.53 for holes (root mean square), with the largest misses on wide gaps. Their differences between two substrates under one metal beat predicting none, though for electrons only narrowly without the gaps of over 5 eV, but those between two metals on one substrate didn't: they were 0.44 eV off against 0.38, though 70% of those measured at 0.2 eV or more had the right sign. The works were compared with those of 62 pairs, mostly from liquid drops on ceramics or glass and then raised by 28% (the median by which the solid metals' calculated surface energies exceed their liquids' measured surface tensions), and were 0.76 J/m² too high on average, most of all on nitrides, SiC and diamond, and their differences were worse than predicting none (1.04 against 0.54 J/m²). The dipole is unchecked. Where two metals' barriers were calculated to differ by 0.65 eV or more, the measured difference was typically a third of that, so a ranking of metals is the calculation's, and may not hold in real contacts. The 25 electron barriers that were calculated at 0.6 eV or less, with 1.5 eV or more for holes, were 0.5 eV too low on average. About a fifth of the library was added after this comparison: most of its magnets, ordered alloys and semimetals, every crystal of over 24 atoms, and those with Pr, Nd or a noble gas. Eleven electron barriers with those metals, seven of them Cr's, were then 0.77 eV off, or 0.43 without Cr on BN, which was 2.2 eV too low. Three more were stopped unfinished.", "properties": {"electron barrier": {"bar": "missed, with an error in a change of substrate of 0.63 eV, against a bar of 0.40 and 1.31 for predicting no change", "least_change_taken_as_resolved": "0.65 eV"}, "hole barrier": {"bar": "missed, with an error in a change of substrate of 0.80 eV, against a bar of 0.40 and 1.71 for predicting no change", "least_change_taken_as_resolved": "0.8 eV"}}, "failed": {"a barrier's change between two metals on one substrate": "an error of 0.44 eV, against a bar of 0.40 and 0.38 for predicting no change", "work of separation": "an error in a change of 1.04 J/m², against a bar of 0.45 and 0.54 for predicting no change"}}, "known_limit": "Against measurements of liquid metals on crystals with a gap, this method's works of separation did worse than predicting no change. They are those of ideal, clean faces, and can be many times the measured ones, above all on diamond, SiC and nitrides.", "warnings": ["Nothing tests how far the two crystals would react in time, or whether this interface could be grown. Other faces, endings or oxygen contents can give very different values."], "caution": "Some of these results are doubtful; see the notes after them.", "substrate": {"formula": "InSe", "space_group": "P6_3/mmc", "lattice_lengths_A": [4.026, 4.026, 16.911], "face": "(0001)", "cells_in_the_ending": 1, "outer_planes_before_relaxing": "Se, In at 1.3 Å", "on_the_relaxed_bare_face": "each element's outermost atom lies at a depth of 0.0 Å for Se and 1.3 Å for In", "hse06_gap_eV": 1.12, "r2scan_rvv10_gap_without_spin_orbit_coupling_eV": 0.81, "spin_orbit_coupling_included": true, "bare_ionisation_energy_eV": 5.69, "bare_electron_affinity_eV": 4.57}, "film": {"formula": "AuSn", "space_group": "P6_3/mmc", "lattice_lengths_A": [4.334, 4.334, 5.586], "face": "(10-10)", "cells_in_the_ending": 1, "outer_planes_before_relaxing": "Sn, Au₂ at 1.3 Å, Sn at 2.5 Å", "on_the_relaxed_bare_face": "each element's outermost atom lies at a depth of 0.0 Å for Sn and 1.2 Å for Au", "note": "The lattice lengths are the unstrained crystal's, and the bare levels the strained film's.", "bare_work_function_eV": 4.35}, "fit": "4 cells of AuSn(10-10) on 7 of InSe(0001), with [1-213] along [1-100], in 98.2 Å² and 148 atoms; the film is strained by +2.9% and −1.4% in the plane and −1.0% along its normal", "values": {"electron_barrier_eV": -0.19, "hole_barrier_eV": 1.31, "work_of_separation_J_per_m2": 0.3, "shortest_distance_across_A": 2.97, "interface_dipole_eV": -0.03}, "standard_errors": {"electron_barrier_eV": 0.2, "hole_barrier_eV": 0.2, "interface_dipole_eV": 0.2}, "definitions": {"electron_barrier_eV": "The substrate's conduction edge less the Fermi level.", "hole_barrier_eV": "The Fermi level less the substrate's valence edge.", "work_of_separation_J_per_m2": "The energy to part the interface into two relaxed slabs, with the film still strained.", "shortest_distance_across_A": "The shortest distance between an atom of the substrate and one of the film.", "interface_dipole_eV": "How far joining raises the film's levels against the substrate's, from where a common vacuum level puts them.", "standard_errors": "Rough allowances for tied endings, a field in a slab, charge in r²SCAN's bands or a semimetal's gap on the k-mesh. They aren't statistical, and leave out the method's own error."}, "search": ["the learned potential PET-MAD, with D3's dispersion, relaxed 32 placings, and has a work of separation of 0.42 J/m² for this one", "InSe ends, before relaxing and in one cell of its face, in Se, In at 1.3 Å", "AuSn ends, before relaxing and in one cell of its face, in Sn, Au₂ at 1.3 Å, Sn at 2.5 Å"], "other_endings": [], "bonding": "shortest distance across 2.97 Å (Sn–Se, the film's atom first); contacts within 1.17 times their covalent radii and 0.7 Å of both atoms' shortest: Sn–Se 1.0 per nm² at 2.97 Å", "structure": {"cell_A": [[0.0, 6.973, 0.0], [-14.09, -3.486, 0.0], [0.0, 0.0, 51.2]], "symbols": "Se In In Se Se In In Se Se In In Se Se In In Se Se In In Se Se In In Se Se In In Se Se In In Se Se In In Se Se In In Se Se In In Se Se In In Se Se In In Se Se In In Se Se In In Se Se In In Se Se In In Se Se In In Se Se In In Se Se In In Se Se In In Se Sn Au Au Sn Sn Au Au Sn Sn Au Au Sn Sn Au Au Sn Sn Au Au Sn Sn Au Au Sn Sn Au Au Sn Sn Au Au Sn Sn Au Au Sn Sn Au Au Sn Sn Au Au Sn Sn Au Au Sn Sn Au Au Sn Sn Au Au Sn Sn Au Au Sn Sn Au Au Sn", "substrate_atoms": 84, "positions_from_the_learned_potential_A": [[-12.07, 2.33, 6.54], [-10.06, 1.17, 7.81], [-10.06, 1.16, 10.61], [-12.08, 2.32, 11.88], [-10.06, 1.16, 15.01], [-12.08, 2.32, 16.28], [-12.08, 2.32, 19.07], [-10.06, 1.16, 20.33], [-12.08, 2.32, 23.46], [-10.06, 1.16, 24.72], [-10.05, 1.12, 27.51], [-12.07, 2.3, 28.82], [-8.04, 2.33, 6.54], [-6.03, 1.17, 7.81], [-6.04, 1.16, 10.61], [-8.05, 2.32, 11.88], [-6.04, 1.16, 15.01], [-8.05, 2.32, 16.28], [-8.05, 2.32, 19.07], [-6.04, 1.16, 20.33], [-8.05, 2.32, 23.46], [-6.04, 1.16, 24.72], [-6.03, 1.17, 27.53], [-8.06, 2.32, 28.81], [-10.06, -1.16, 6.54], [-8.05, 4.66, 7.81], [-8.05, 4.65, 10.61], [-10.06, -1.16, 11.88], [-8.05, 4.65, 15.01], [-10.06, -1.16, 16.28], [-10.06, -1.16, 19.07], [-8.05, 4.65, 20.33], [-10.06, -1.16, 23.46], [-8.05, 4.65, 24.72], [-8.07, 4.65, 27.51], [-10.06, -1.17, 28.88], [-4.02, 2.33, 6.54], [-2.01, 1.17, 7.81], [-2.01, 1.16, 10.61], [-4.03, 2.32, 11.88], [-2.01, 1.16, 15.01], [-4.03, 2.32, 16.28], [-4.03, 2.32, 19.07], [-2.01, 1.16, 20.33], [-4.03, 2.32, 23.46], [-2.02, 1.16, 24.72], [-2.1, 1.14, 27.52], [-4.05, 2.32, 28.9], [-6.03, -1.16, 6.54], [-4.02, 4.66, 7.81], [-4.03, 4.65, 10.61], [-6.04, -1.16, 11.88], [-4.03, 4.65, 15.01], [-6.04, -1.16, 16.28], [-6.04, -1.16, 19.07], [-4.03, 4.65, 20.33], [-6.04, -1.16, 23.46], [-4.03, 4.65, 24.73], [-4.04, 4.62, 27.53], [-6.05, -1.16, 28.81], [-14.08, -1.16, 6.54], [-12.07, -2.32, 7.81], [-12.08, -2.32, 10.61], [0.0, 2.32, 11.88], [-12.08, -2.32, 15.01], [0.0, 2.32, 16.28], [0.0, 2.32, 19.07], [-12.08, -2.32, 20.33], [0.0, 2.32, 23.46], [-12.07, -2.32, 24.71], [-11.99, -2.35, 27.52], [-0.0, 2.31, 28.72], [-2.01, 5.82, 6.54], [-14.08, 1.17, 7.81], [0.0, 4.65, 10.61], [-2.01, 5.81, 11.88], [0.0, 4.65, 15.01], [-2.01, 5.81, 16.28], [-2.01, 5.81, 19.07], [0.0, 4.65, 20.33], [-2.01, 5.81, 23.46], [-0.0, 4.65, 24.71], [-0.01, 4.7, 27.5], [-2.03, 5.8, 28.86], [-3.6, 3.25, 44.66], [-4.46, 0.86, 43.53], [-6.26, 3.02, 43.53], [-8.89, 2.81, 42.46], [-5.37, 1.94, 41.04], [-2.73, 2.15, 39.92], [-4.49, 4.33, 39.92], [-7.14, 4.11, 38.7], [-3.61, 3.24, 37.42], [-4.49, 0.86, 36.23], [-6.25, 3.01, 36.23], [-8.91, 2.82, 35.13], [-5.32, 1.95, 33.7], [-2.74, 2.18, 32.52], [-4.46, 4.36, 32.63], [-7.09, 4.1, 31.54], [-7.12, 0.63, 44.66], [-7.98, -1.76, 43.53], [-9.79, 0.41, 43.53], [-12.41, 0.2, 42.46], [-8.9, -0.68, 41.04], [-6.25, -0.46, 39.92], [-8.01, 1.72, 39.92], [-10.66, 1.5, 38.7], [-7.14, 0.63, 37.42], [-8.01, -1.76, 36.24], [-9.78, 0.4, 36.23], [-12.41, 0.19, 35.09], [-8.92, -0.69, 33.71], [-6.28, -0.45, 32.68], [-7.96, 1.72, 32.69], [-10.62, 1.5, 31.54], [-10.65, -1.98, 44.66], [-11.5, 2.6, 43.53], [-13.31, -2.21, 43.53], [-1.84, 1.07, 42.46], [-12.42, 3.68, 41.04], [-9.78, 3.89, 39.92], [-11.54, -0.9, 39.92], [-0.09, 2.37, 38.7], [-10.66, -1.99, 37.42], [-11.55, 2.6, 36.24], [-13.3, -2.21, 36.22], [-1.86, 1.06, 35.08], [-12.39, 3.66, 33.69], [-9.76, 3.9, 32.6], [-11.51, -0.92, 32.55], [-0.08, 2.38, 31.6], [-0.08, 5.86, 44.66], [-0.94, 3.47, 43.53], [-2.74, 5.64, 43.53], [-5.36, 5.43, 42.46], [-1.85, 4.55, 41.04], [-13.3, 1.28, 39.92], [-0.97, -0.03, 39.92], [-3.61, -0.24, 38.7], [-0.09, 5.86, 37.42], [-0.97, 3.46, 36.22], [-2.72, 5.63, 36.23], [-5.36, 5.41, 35.13], [-1.86, 4.59, 33.69], [-13.29, 1.31, 32.58], [-0.97, -0.04, 32.57], [-3.65, -0.24, 31.47]], "relaxed_positions_A": [[-12.07, 2.33, 6.54], [-10.06, 1.17, 7.81], [-10.06, 1.16, 10.61], [-12.08, 2.32, 11.88], [-10.06, 1.16, 15.01], [-12.08, 2.32, 16.28], [-12.08, 2.32, 19.07], [-10.06, 1.16, 20.33], [-12.08, 2.32, 23.46], [-10.07, 1.16, 24.72], [-10.07, 1.12, 27.51], [-12.08, 2.32, 28.79], [-8.04, 2.33, 6.54], [-6.03, 1.17, 7.81], [-6.04, 1.16, 10.61], [-8.05, 2.32, 11.88], [-6.04, 1.16, 15.01], [-8.05, 2.32, 16.28], [-8.05, 2.32, 19.07], [-6.04, 1.16, 20.33], [-8.05, 2.32, 23.46], [-6.04, 1.17, 24.73], [-6.03, 1.18, 27.52], [-8.07, 2.31, 28.78], [-10.06, -1.16, 6.54], [-8.05, 4.66, 7.81], [-8.05, 4.65, 10.61], [-10.06, -1.16, 11.88], [-8.05, 4.65, 15.01], [-10.06, -1.16, 16.28], [-10.06, -1.16, 19.07], [-8.05, 4.65, 20.33], [-10.06, -1.16, 23.46], [-8.05, 4.65, 24.72], [-8.08, 4.65, 27.51], [-10.06, -1.17, 28.85], [-4.02, 2.33, 6.54], [-2.01, 1.17, 7.81], [-2.01, 1.16, 10.61], [-4.03, 2.32, 11.88], [-2.01, 1.16, 15.01], [-4.03, 2.32, 16.28], [-4.03, 2.32, 19.07], [-2.01, 1.16, 20.33], [-4.03, 2.32, 23.46], [-2.02, 1.16, 24.72], [-2.1, 1.14, 27.52], [-4.04, 2.33, 28.86], [-6.03, -1.16, 6.54], [-4.02, 4.66, 7.81], [-4.03, 4.65, 10.61], [-6.04, -1.16, 11.88], [-4.03, 4.65, 15.01], [-6.04, -1.16, 16.28], [-6.04, -1.16, 19.07], [-4.03, 4.65, 20.33], [-6.04, -1.16, 23.46], [-4.02, 4.65, 24.73], [-4.04, 4.63, 27.53], [-6.06, -1.15, 28.78], [-14.08, -1.16, 6.54], [-12.07, -2.32, 7.81], [-12.08, -2.32, 10.61], [0.0, 2.32, 11.88], [-12.08, -2.32, 15.01], [0.0, 2.32, 16.28], [0.0, 2.32, 19.07], [-12.08, -2.32, 20.33], [0.0, 2.32, 23.46], [-12.07, -2.32, 24.71], [-12.01, -2.34, 27.5], [-0.01, 2.32, 28.67], [-2.01, 5.82, 6.54], [-14.08, 1.17, 7.81], [0.0, 4.65, 10.61], [-2.01, 5.81, 11.88], [0.0, 4.65, 15.01], [-2.01, 5.81, 16.28], [-2.01, 5.81, 19.07], [0.0, 4.65, 20.33], [-2.01, 5.81, 23.46], [0.0, 4.65, 24.71], [-0.02, 4.71, 27.48], [-2.03, 5.8, 28.83], [-3.59, 3.25, 44.71], [-4.45, 0.86, 43.58], [-6.26, 3.02, 43.59], [-8.88, 2.81, 42.51], [-5.36, 1.94, 41.09], [-2.72, 2.15, 39.97], [-4.48, 4.33, 39.97], [-7.13, 4.11, 38.75], [-3.6, 3.24, 37.48], [-4.48, 0.86, 36.29], [-6.25, 3.0, 36.28], [-8.91, 2.83, 35.16], [-5.34, 1.96, 33.73], [-2.74, 2.15, 32.65], [-4.46, 4.35, 32.64], [-7.1, 4.11, 31.57], [-7.12, 0.64, 44.71], [-7.97, -1.75, 43.58], [-9.78, 0.41, 43.59], [-12.4, 0.2, 42.51], [-8.89, -0.68, 41.09], [-6.25, -0.46, 39.97], [-8.01, 1.72, 39.97], [-10.65, 1.5, 38.75], [-7.13, 0.63, 37.48], [-8.0, -1.74, 36.28], [-9.77, 0.4, 36.29], [-12.4, 0.19, 35.14], [-8.9, -0.7, 33.73], [-6.27, -0.46, 32.74], [-7.98, 1.72, 32.75], [-10.61, 1.49, 31.56], [-10.64, -1.98, 44.71], [-11.49, 2.6, 43.58], [-13.3, -2.2, 43.59], [-1.83, 1.07, 42.51], [-12.41, 3.68, 41.09], [-9.77, 3.9, 39.97], [-11.53, -0.9, 39.97], [-0.08, 2.37, 38.75], [-10.65, -1.99, 37.48], [-11.54, 2.61, 36.28], [-13.29, -2.22, 36.27], [-1.85, 1.06, 35.14], [-12.38, 3.66, 33.7], [-9.77, 3.89, 32.64], [-11.51, -0.9, 32.66], [-0.08, 2.38, 31.64], [-0.07, 5.87, 44.71], [-0.93, 3.47, 43.58], [-2.73, 5.64, 43.59], [-5.35, 5.43, 42.51], [-1.84, 4.55, 41.09], [-13.29, 1.28, 39.97], [-0.96, -0.03, 39.97], [-3.61, -0.24, 38.75], [-0.08, 5.86, 37.48], [-0.96, 3.47, 36.28], [-2.71, 5.62, 36.28], [-5.35, 5.4, 35.16], [-1.86, 4.57, 33.7], [-13.29, 1.3, 32.66], [-0.96, -0.03, 32.64], [-3.65, -0.23, 31.52]], "largest_force_eV_per_A": 0.013}, "notes_on_the_results": {"warnings": ["The Fermi level has reached r²SCAN's own conduction band, whose carriers hold it back, so the barriers are less sure. The edges are read just behind the relaxed atoms.", "A negative barrier's size isn't reliable, since the edges were corrected after the charge had settled, and the k-mesh misses the band's extremum. It means that there is little or no barrier, and that the other is about the gap."]}, "run_times": ["structure search with the learned potential PET-MAD and D3 (148 atoms): 174 s on 16 vCPUs (AMD EPYC).", "r²SCAN+rVV10 potentials and edges of a bulk crystal in our DFT code (8 atoms): 8 s on 16 vCPUs (Intel Xeon).", "HSE06 band edges of a bulk crystal in our DFT code (8 atoms): 14 s on 16 vCPUs (Intel Xeon).", "r²SCAN+rVV10 relaxation of a slab in our DFT code, 3 runs (64 to 148 atoms): 45 to 763 s each on 16 vCPUs (AMD EPYC).", "r²SCAN+rVV10 single point of a slab in our DFT code (148 atoms): 277 s on 60 vCPUs (AMD EPYC).", "r²SCAN+rVV10 single point of a slab in our DFT code, 2 runs (64 to 84 atoms): 63 to 110 s each on 16 vCPUs (AMD EPYC, Intel Xeon)."]}